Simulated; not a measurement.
{"formula": "Eu4Pu3O12", "space_group": "P1", "property": "a calculation that gave no result", "of": {"calculation": "relaxation and ground state"}, "method": {"name": "r²SCAN", "program": "dft"}, "structure": {"left_out_as_possibly_compressed": true, "relaxed_in": null, "starting_structure": "a guess, made by putting other elements into another crystal's structure, and relaxing or resizing it with learned potentials"}, "notes_on_the_results": {"notes": ["It was stopped before it finished."]}, "run_times": {"relaxation_and_ground_state": ["The learned potential PET-OMat, first guess at the structure, which DFT may not use (19 atoms): 14 s on 4 vCPUs (AMD EPYC).", "r²SCAN single point, 102 runs (spin-polarised): from 2.1 min (19 atoms, 120 k-points, light settings) to 76 min (38 atoms, 60 k-points, light settings) on 16 vCPUs, summing to 43 h.", "r²SCAN single point (19 atoms, 360 k-points, spin-polarised): 35 min on 32 vCPUs (Intel Xeon).", "r²SCAN relaxation, with its SCF unconverged, 7 runs (spin-polarised): from 11 min (19 atoms, 168 k-points) to 30 min (19 atoms, 360 k-points) on 16 vCPUs (Intel Xeon), summing to 2.0 h.", "r²SCAN relaxation, 4 runs (19 atoms, spin-polarised): from 45 min (150 k-points, 7 steps) to 3.7 h (360 k-points, 12 steps) on 32 vCPUs (Intel Xeon), summing to 6.4 h.", "r²SCAN single point, with its SCF unconverged, 6 runs (spin-polarised): from 7.8 min (19 atoms, 120 k-points, light settings) to 60 min (38 atoms, 60 k-points, light settings) on 16 vCPUs (Intel Xeon), summing to 2.2 h.", "Together these used 974 vCPU-hours."]}}